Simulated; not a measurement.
{"reaction": "Ir(acac)(CO)2 + HI → IrI(CO)2 + Hacac", "what": "Protolysis in the gas: the I of HI takes the place of acac on Ir, and that leaves with its H.", "abbreviations": {"Hacac": "acetylacetone (enol), C5H8O2", "acac": "acetylacetonate, C5H7O2"}, "about": "One reaction of two uncharged molecules in the gas. The first is a precursor for atomic layer or chemical vapour deposition, a fragment of one or the product of its earlier exchanges, and the other a co-reactant, etchant, by-product or radical that it may meet. Such reactions run where doses overlap, and are only analogues of those on a surface. The reaction was listed by rule, so the same pair may react faster in another way, and its molecules may never have been made. Each is taken as a monomer, though some, such as BH3 and many of Al's, dimerise. Formulas show which atoms are joined, and no multiple bonds.", "method": {"program": "PySCF 2.15.1, in Gaussian basis sets with density fitting. Elements beyond Kr have scalar-relativistic core potentials, and lighter ones no relativity.", "search": "The learned potential OrbMol-v2 searched each molecule's shapes, conformers and spins. It sought the path from random guesses with the bonds half made, and by drawing the free molecules together, and followed each saddle down on both sides. Isomers of one complex are taken to interconvert freely.", "structures": "The lowest few forms of each molecule and the lowest path's saddles were relaxed in ωB97X-D3(BJ), in def2-TZVP with def2-SVP on C and H. So were that path's intermediates, and the reactants' complex and the deepest one where the potential binds them by over 34 kJ/mol, in one whole spin. That functional also gave the harmonic vibrations (by finite differences), the dipoles, the Mayer bond orders and the Hirshfeld charges, whose free atoms are spherical, spin-restricted Hartree–Fock ones.", "energies": "Single points on those structures in def2-TZVPD, with no counterpoise correction. ωB97M-V is the main method, and each molecule has the spin that is lowest in it. Open shells are unrestricted, and so is a singlet saddle, pair's complex or molecule with a partly filled d shell, where ωB97X-D3(BJ) finds that lower. Those states were tested for stability only in that functional, from which the others start. The d⁰ molecules of Cr, Ru and Os were tested too, unless a doubt says otherwise, but are taken as open shells only where all four functionals prefer that by 8 kJ/mol or more, since exact exchange favours it. Other singlet molecules are restricted and untested. r²SCAN has no exact exchange, and usually puts barriers too low. Spin–orbit coupling is left out, but for the levels of free O, OH and halogen atoms, which are from separate first-order PBE0 runs in our DFT code.", "thermal_terms": "Ideal gases at 1 bar, of rigid rotors with unscaled harmonic vibrations, each in one conformer. The entropy of modes under about 100 cm⁻¹ is damped by Grimme's formula. All the methods share these terms.", "rates": "Transition-state theory from the free reactants over each saddle, with Eckart's tunnelling. That is in series with their meeting, as hard spheres 5 Å across, and with the products' parting, by detailed balance with such a meeting (or for a single product, with its falling apart at kT/h). They're forward rates, in the limit of high pressure, with any complex in a steady state. An error of 10 kJ/mol changes one eightfold at 300 °C. The shared entropies' error can be tenfold too, and isn't in the spread."}, "known_errors": ["Against measurements on small molecules, ωB97M-V missed three of our five marks. Its reaction enthalpies are off by 7 kJ/mol on average (8%) in 27 cases with no transition metal, which passed, and by 20 (24%) in 14 with one, which missed. Its 16 rates of abstraction are off threefold on average, which passed. Its 12 other rates are off twentyfold, and their changes between like cases by 106%, which missed. The worst are its only two of transition metals: Ti(NMe2)4 with NH3 is ten million times too slow, for no known reason, and Fe(CO)4 with H2, which changes spin, 20,000 times too fast. Its 20 activation energies are off by 7 kJ/mol (42%), which missed. In that order CCSD(T), which lacks that Ti case, is off by 6%, 16%, elevenfold, eightfold and 21%. Four more cases have no calculated rate. Nearly all the rates are of silanes and germanes, and none is of Mo, W, Ru, Rh or Ir, nor of an exchange between centres, a silylation, an addition to an oxo or a transfer of O.", "In 47 random cases with a rate, most of them small, a separate search from other random starts gave one over ten times higher in 1 (2%), by 300,000 times, and over ten times lower in 2.", "DFT refines only the potential's lowest saddle for a stage, unless that fails. "], "molecules": {"Ir(acac)(CO)2": {"spin": "singlet", "reacting_bonds": ["Ir–O 2.04 Å, order 0.47; summed over that group's 2 donor atoms, 0.94"], "charges_e": ["Ir +0.09"], "dipole_D": 4.24, "symmetry_number": 2}, "HI": {"spin": "singlet", "reacting_bonds": ["H–I 1.61 Å, order 0.99"], "dipole_D": 0.51, "symmetry_number": 1}, "IrI(CO)2": {"spin": "singlet", "reacting_bonds": ["Ir–I 2.52 Å, order 1.04"], "charges_e": ["Ir +0.05"], "dipole_D": 1.13, "symmetry_number": 1}, "Hacac": {"spin": "singlet", "reacting_bonds": ["H–O 1.01 Å, order 0.86"], "dipole_D": 3.23, "symmetry_number": 1}}, "reaction_enthalpy_at_298_K_kJ_mol": {"ωB97M-V": 67.2, "PW6B95-D3(BJ)": 58.3, "PBE0-D3(BJ)": 52.9, "r²SCAN-D4": 63.2, "range": "14.3 kJ/mol, 24% of their mean size", "signs": "agree"}, "of_which_zero_point_kJ_mol": 10.4, "reaction_entropy_at_298_K_J_mol_K": 59.8, "ωB97M-V_reaction_free_energy_at_1_bar_kJ_mol": {"100 °C": 44.8, "200 °C": 38.8, "300 °C": 32.9, "400 °C": 27.2}, "paths": [{"whole_spin": "singlet", "tries": 176, "path": "The lowest found. A lower one may exist.", "stages": [{"saddle_between": "the reactants' complex and the products' complex, by descents in DFT", "imaginary_mode_cm-1": "102i", "enthalpy_over_the_free_reactants_at_298_K_kJ_mol": {"ωB97M-V": 51.6, "PW6B95-D3(BJ)": 55.3, "PBE0-D3(BJ)": 45.3, "r²SCAN-D4": 48.2, "range": "10.0 kJ/mol, 20% of their mean size", "signs": "agree"}, "of_which_zero_point_kJ_mol": 6.0, "entropy_at_298_K_J_mol_K": -146.4, "parting": ["Ir–O 2.08 Å, order 0.38; summed over that group's 2 donor atoms, 0.65", "H–I 2.03 Å, order 0.43"], "forming": ["Ir–I 3.24 Å, order 0.28", "H–O 1.09 Å, order 0.59"], "charge_on_the_first_reactants_atoms_e": 0.31, "structure_Å": "Ir 0.00 0.00 0.00; C 1.43 -4.00 -1.48; H 1.40 -4.50 -0.50; H 2.30 -4.35 -2.05; H 0.51 -4.27 -2.02; C 1.45 -2.52 -1.28; O 0.40 -2.07 -0.56; C 2.40 -1.71 -1.82; H 3.21 -2.19 -2.36; C 2.39 -0.26 -1.85; C 3.44 0.41 -2.69; H 3.40 1.50 -2.56; H 3.27 0.16 -3.75; H 4.44 0.03 -2.42; O 1.58 0.48 -1.26; C -1.37 -0.47 1.15; O -2.21 -0.78 1.86; C -0.04 1.70 0.67; O -0.05 2.77 1.08; I -1.93 -1.25 -2.28; H -0.51 -2.16 -1.15"}], "lowest_complexes_found": [{"what": "the products' complex", "enthalpy_over_the_free_reactants_at_298_K_kJ_mol": {"ωB97M-V": -65.8, "PW6B95-D3(BJ)": -65.0, "PBE0-D3(BJ)": -72.1, "r²SCAN-D4": -61.8, "range": "10.3 kJ/mol, 16% of their mean size", "signs": "agree"}, "entropy_at_298_K_J_mol_K": -129.5, "parting": ["Ir–O 2.12 Å, order 0.28", "H–I 4.13 Å, order 0.00"], "forming": ["Ir–I 2.62 Å, order 0.76", "H–O 0.99 Å, order 0.91"], "charge_on_the_first_reactants_atoms_e": 0.12}]}], "rates": {"°C": [100, 200, 300, 400], "log10_rate_constant_cm3_per_molecule_and_s": {"ωB97M-V": [-21.3, -19.7, -18.6, -17.8], "PW6B95-D3(BJ)": [-21.9, -20.1, -19.0, -18.1], "PBE0-D3(BJ)": [-20.5, -19.0, -18.0, -17.3], "r²SCAN-D4": [-20.9, -19.3, -18.3, -17.6], "range": [1.4, 1.1, 1.0, 0.8]}, "ωB97M-V_log10_chance_per_collision": [-11.7, -10.1, -9.1, -8.3], "ωB97M-V_limited_at_300_°C_by": "a saddle", "ωB97M-V_tunnelling_factor_at_the_highest_saddle": [1.0, 1.0, 1.0, 1.0]}, "run_times": ["search over shapes, conformers and spins, with the learned potential OrbMol-v2, 4 runs (2 to 19 atoms): 7 to 107 s each on 4 vCPUs (AMD EPYC, Intel Xeon).", "ωB97X-D3(BJ) relaxations and vibrations, and single points in four functionals, in PySCF, 2 runs (6 to 19 atoms): 1,615 to 2,070 s each on 16 vCPUs (AMD EPYC).", "ωB97X-D3(BJ) relaxations and vibrations, and single points in four functionals, in PySCF (2 atoms): 11 s on 4 vCPUs (AMD EPYC).", "ωB97X-D3(BJ) relaxations and vibrations, and single points in four functionals, in PySCF (15 atoms): 399 s on 8 vCPUs (AMD EPYC).", "search for a reaction's path, with the learned potential OrbMol-v2, 2 runs (21 atoms): 1,027 to 1,155 s each on 16 vCPUs (AMD EPYC).", "ωB97X-D3(BJ) saddle search and vibrations, and single points in four functionals, in PySCF (21 atoms): 5,538 s on 16 vCPUs (AMD EPYC).", "ωB97X-D3(BJ) relaxation of a complex, its vibrations, and single points in four functionals, in PySCF (21 atoms): 2,562 s on 16 vCPUs (AMD EPYC)."]}